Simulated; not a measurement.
{"film": "amorphous In–Zn oxide (In:Zn = 1:1)", "defect": "one added O", "series": "Added O atoms in amorphous In–Zn oxide (In:Zn = 1:1), from site to site", "method": "Plane-wave PAW DFT in our DFT code, at the one k-point (¼, ¼, ¼) and at the film's own fixed lattice. r²SCAN found the structures, with the middle of a smooth cutoff at 330 eV in the searches and then at 540 eV. HSE06, DD-PBE0 and HISS are single points at those structures, at 510 eV. DD-PBE0 has 1/ε∞ = 0.248 of exact exchange, by the film's calculated ε∞, and HISS is a double range-separated hybrid. An even number of electrons was relaxed without spin, and then tested for a lower magnetic state in r²SCAN, but in the hybrids only at a peroxide's saddles with a narrow gap. \"HSE06, relaxed\" is no single point, but has each structure converged again in HSE06. At each charge DFT relaxed starting structures about the site. Where a first round of those gave a form of the wanted sort, with an even number of electrons, a learned potential proposed more. The lowest form of that sort was taken, which needn't be the lowest in the cell. Where hops were searched, it then settled, step by step, into any lower minimum that it reaches with its charge kept, either over less than 0.2 eV or, if that minimum is no hop away, by a way no higher than its lowest hop. The film wasn't annealed about it. At −2 the added O is an oxide ion like the rest, and is taken to be the one that is left over when all O are matched to the perfect film's sites by the least movement. At 0 two O are bonded, as a peroxide. The first starts lay within about 3.5 Å of the chosen O, and were followed wherever they relaxed to. The charge −1, which has one hole within 4.2 Å of the added O, was searched from their forms. A single hole counts as trapped if two atoms have at least 0.45 of its spin in r²SCAN, by Hirshfeld's moments. r²SCAN tends to spread a hole, and to distort the film too little about it. It may find none where a hybrid would, and the hybrids' single points may bind one too weakly. That, or a missed form, would make the correlation energy U too low. So a hole was also relaxed in HSE06 directly, with the metals pushed back from one O near the defect, and the spin set there. It began from r²SCAN's lowest minimum, or from the form with no hole, and r²SCAN's starts may include its result. In \"HSE06, relaxed\", levels and comparisons between sites take the lower of the two forms, unless that hole went over 4.2 Å away. Where it's over 0.1 eV the lower, those comparisons leave out the other methods' values that involve this charge, as a film's means always do. They leave out those values in every method where HSE06's hole didn't stay at the defect, and r²SCAN's lies over 0.2 eV above one that spread or went elsewhere. A hop moves the defect by over 1.5 Å, or changes which anions are bonded to each other. It keeps its charge all the way, and in r²SCAN has a barrier back of at least 0.15 eV. Ways on which the charge leaves for a band weren't aimed at, and don't count. An oxide ion often moves by pushing on the next, so any O within 3 Å of it may make that move. But where the spare's own place moves no more than 1.5 Å, it's called a rearrangement, and isn't ranked among the ion's hops. A peroxide's paths were searched without spin, so a lower one on which its two holes part would be missed. A hop's barrier is r²SCAN's highest saddle over the start, with no zero-point energy or correction for images. Where it has several, those within 0.1 eV of that one were tested too, and some lower ones, as where its prefactor is large. So was every saddle at which a peroxide's bond is over 1.6 Å long, or shared with a third O, as the hybrids raise those. Its rate adds the waiting time over any of them that lengthens the wait by a quarter or more in some method. An untested one may still be the slowest. A rate is along that one way, and counts no time in any minimum but the start. A hop's end may fall further. A single hop may be undone, so these aren't the activation energies of diffusion. Climbing-image nudged elastic bands (NEBs) ran towards the likeliest neighbouring minima. A saddle was sought at each hump, and any that converged was relaxed down both sides, until saddles, or NEBs with no hump, joined the two ends, or a few rounds had run. The lowest hops found are given, with each sort of end in turn. Rates are from harmonic transition-state theory with quantum modes and no thermal expansion, times Skodje and Truhlar's tunnelling factor for a parabolic barrier. A prefactor is one saddle's rate divided by exp(−barrier/kT), so it includes the zero-point energy, which the barrier leaves out. Every method's rate has r²SCAN's prefactor, in which any other mode within 15 cm⁻¹ of zero counts as 15. The modes are the whole cell's, at the lower cutoff. Structures and charges are r²SCAN's. A way that was still unjoined after a few rounds of NEBs was dropped, unless those put it under every joined hop, in which case more were run. In, Ga and Zn count as bonded to O, F or N within 2.65, 2.35 and 2.5 Å, and to Cl within 0.35 more. Two anions are bonded within 2.1 Å, or 2.3 with Cl. A metal's count of O leaves out an added O₂. Its bond to O is broken or made if it passes that length by 0.15 Å on both sides.", "film's_making": "The film is modelled by 7 cubic, periodic and stoichiometric cells of 162 atoms, with no surface and no hydrogen of their own. A learned potential cooled each from a melt, at 10 K/ps from 1,900 to 700 K, at no pressure. 5 more of this film's cells were dropped for beginning to crystallise. r²SCAN relaxed the cells to zero pressure, though a cube keeps a shear stress of about 1 GPa, and aged them: it put a vacancy (neutral, and +2) or a proton at each O, or a hydride beside each metal atom, relaxed, undid that and relaxed again, and kept any form that was over 0.04 eV lower with no O–O or metal–metal bond. A wider search can still find lower ones. A sputtered or ALD film isn't made so, and its structure may differ.", "known_errors": "At 14 sites of seven such defects in two compositions, r²SCAN's search was repeated with about twice the starts and paths. Two, of F and Cl in an O's place, found lower starts and hadn't ended. Of the others' 14 lowest barriers, eight stayed within 0.05 eV, and six fell, by 3 to 23%, so a lower hop is often missed. Converged again in cells four times as large, in r²SCAN at the lower cutoff, 13 barriers moved by 0.06 eV (root mean square; 4% of their mean), and one of them by about 20%. Another, which moves 26 atoms, didn't converge there. At the same structures, 94 r²SCAN barriers, none of them O₂'s, differed in VASP by 0.05 eV (root mean square; 4% of their mean), and the oxide ion's by 9%. Against the RPA at the same structures, 131 barriers of F, Cl, N₂ and the oxide ion differed by 8% in r²SCAN, 4% in HSE06, 5% in DD-PBE0 and 14% in HISS (root mean squares, over their mean of 1.3 eV). But 31 of a peroxide were on average 5% under the RPA's in r²SCAN, and 28% over it in HSE06, 33% in DD-PBE0 and 55% in HISS. These defects' prefactors weren't tested, and nor was the harmonic approximation.", "lab_check": "We know of no measured barrier or rate that is surely this defect's, so these values are unchecked.", "cell": {"atoms": "In36 Zn36 O90", "side_Å": 12.68, "film's_density_g/cm³": 6.32}, "site": "cell 3, site 123, an O that was chosen at random, apart from its cell's others", "charges": [{"charge": "−2", "start": {"it_is": "an oxide ion", "its_anions": [{"atom": "O", "its_metals_(and_how_many_O_each_has)": "In at 2.08 Å (6 O), In at 2.10 Å (6 O), In at 2.11 Å (6 O)", "Bader_charge_e": -1.29}]}, "other_charges'_lowest_forms,_with_electrons_at_the_conduction_edge": {"0": {"away_Å": 7.8, "over_this_start,_with_that_move_but_no_barrier_eV": {"r²SCAN": 1.24, "HSE06": 1.55, "DD-PBE0": 2.14, "HISS": 2.53}}, "−1": {"away_Å": 0.1, "over_this_start,_with_that_move_but_no_barrier_eV": {"r²SCAN": 0.62, "HSE06": 1.24, "DD-PBE0": 1.56, "HISS": 1.9, "HSE06, relaxed": 1.15}}}, "search": "43 relaxations at neighbouring places, 46 NEBs and 47 saddles, some of which may be the same", "hops": [{"hop": "the spare oxide ion moves on", "the_spare's_place_moves,_whichever_O_takes_it,_by_Å": 6.32, "saddles_on_the_way": 4, "film's_change": {"furthest_move": "O by 1.96 Å", "move_over_0.5_Å": "6 O, 3 Zn and 2 In", "bonds_broken": "4 In–O and 8 Zn–O", "bonds_made": "4 In–O and 5 Zn–O"}, "saddle": {"its_unstable_mode_moves_most": "O", "atoms_within_3.5_Å_of_the_moving_O_xyz": "O 0.00 0.00 0.00; Zn -0.70 -1.06 1.50; Zn -0.34 1.80 -0.73; Zn 1.42 0.89 1.32; In -0.08 -0.89 -2.40; O 2.48 0.32 -0.59; In 2.23 -1.65 -0.15; O -2.00 -0.43 -1.98; O -2.38 0.17 1.70; In -2.92 0.33 -0.35; O 0.03 1.98 2.23; O 0.41 -2.66 -1.39; O 1.26 -2.30 1.53; O -2.03 2.40 -0.16; O 1.07 2.60 -1.61; O -1.79 -2.68 1.13", "imaginary_wavenumber_cm⁻¹": 56}, "end": {"it_is": "an oxide ion", "its_anions": [{"atom": "O", "Bader_charge_e": -1.28}]}, "end_over_the_start_eV": {"r²SCAN": 0.66, "HSE06": 0.81, "DD-PBE0": 0.81, "HISS": 1.01, "HSE06, relaxed": 0.81}, "barrier_eV": {"r²SCAN": 0.9, "HSE06": 1.03, "DD-PBE0": 1.02, "HSE06, relaxed": 1.04}, "barrier's_range_across_methods": {"eV": 0.28, "percent_of_their_mean": 27}, "zero-point_change_eV": -0.09, "other_saddles_that_slow_it": [{"over_r²SCAN's_highest_eV": {"r²SCAN": -0.08, "HSE06": 0.01, "DD-PBE0": 0.01, "HISS": 0.14}, "imaginary_wavenumber_cm⁻¹": 87, "zero-point_change_eV": -0.12, "prefactor_THz": {"100 °C": 1000.0, "250 °C": 690.0, "400 °C": 580.0}}], "rates": {"100 °C": {"prefactor_THz": 210.0, "log10_of_the_rate_per_second": {"r²SCAN": 2.1, "HSE06": 0.3, "DD-PBE0": 0.4, "HISS": -2.9, "HSE06, relaxed": 0.1}, "range_in_decades": 5.0}, "250 °C": {"prefactor_THz": 160.0, "log10_of_the_rate_per_second": {"r²SCAN": 5.5, "HSE06": 4.2, "DD-PBE0": 4.3, "HISS": 2.0, "HSE06, relaxed": 4.1}, "range_in_decades": 3.4}, "400 °C": {"prefactor_THz": 140.0, "log10_of_the_rate_per_second": {"r²SCAN": 7.4, "HSE06": 6.3, "DD-PBE0": 6.4, "HISS": 4.7, "HSE06, relaxed": 6.2}, "range_in_decades": 2.6}}, "notes": ["Its rates count the other saddle given too, while the barrier and the prefactor beside them are those of r²SCAN's highest alone. A height over it is from single points at both saddles, as the search left them, with spin tested only at a narrow gap. Relaxed HSE06 takes HSE06's."]}, {"hop": "the spare oxide ion moves on", "the_spare's_place_moves,_whichever_O_takes_it,_by_Å": 4.04, "saddles_on_the_way": 2, "film's_change": {"furthest_move": "O by 1.98 Å", "move_over_0.5_Å": "8 O and 1 Zn", "bonds_broken": "6 In–O and 2 Zn–O", "bonds_made": "5 In–O and 3 Zn–O"}, "saddle": {"its_unstable_mode_moves_most": "O", "moving_O's_metals": "In at 2.04 Å (6 O), In at 2.16 Å (6 O)", "atoms_within_3.5_Å_of_the_moving_O_xyz": "O 0.00 0.00 0.00; In -0.89 -1.73 -0.61; In 2.09 0.50 0.18; In 0.18 1.16 -2.41; O -0.17 -0.94 -2.52; In -2.42 1.27 -0.14; O 1.54 2.15 -0.91; O 1.43 0.72 2.31; O -1.14 2.21 1.32; O -2.72 -0.66 0.49; O 2.44 -1.55 0.47; In 1.26 -1.44 2.40; Zn 0.40 3.02 0.51; O -1.58 2.18 -1.73; In -0.49 1.19 3.03; O -0.84 -0.91 3.25", "imaginary_wavenumber_cm⁻¹": 98}, "end": {"it_is": "an oxide ion", "its_anions": [{"atom": "O", "its_metals_(and_how_many_O_each_has)": "In at 2.02 Å (5 O), In at 2.08 Å (6 O), In at 2.12 Å (5 O)", "Bader_charge_e": -1.29}]}, "end_over_the_start_eV": {"r²SCAN": 0.39, "HSE06": 0.34, "DD-PBE0": 0.34, "HISS": 0.33, "HSE06, relaxed": 0.33}, "barrier_eV": {"r²SCAN": 0.94, "HSE06": 0.92, "DD-PBE0": 0.92, "HISS": 0.95, "HSE06, relaxed": 0.91}, "barrier's_range_across_methods": {"eV": 0.04, "percent_of_their_mean": 4}, "zero-point_change_eV": -0.04, "rates": {"100 °C": {"prefactor_THz": 190.0, "log10_of_the_rate_per_second": {"r²SCAN": 1.5, "HSE06": 1.9, "DD-PBE0": 1.9, "HISS": 1.4, "HSE06, relaxed": 2.0}, "range_in_decades": 0.6}, "250 °C": {"prefactor_THz": 180.0, "log10_of_the_rate_per_second": {"r²SCAN": 5.2, "HSE06": 5.4, "DD-PBE0": 5.4, "HISS": 5.1, "HSE06, relaxed": 5.5}, "range_in_decades": 0.4}, "400 °C": {"prefactor_THz": 180.0, "log10_of_the_rate_per_second": {"r²SCAN": 7.2, "HSE06": 7.4, "DD-PBE0": 7.4, "HISS": 7.1, "HSE06, relaxed": 7.4}, "range_in_decades": 0.3}}}], "barriers_of_the_other_hops_that_were_found,_in_r²SCAN_at_the_lower_cutoff_eV": [1.05, 1.14, 1.7, 2.13], "notes": ["While its hops were searched, it settled 0.08 eV under the first search's lowest form, in r²SCAN, and they start from there.", "In r²SCAN, another charge's lowest form lies under the top of every hop that was found, so it may sooner change its charge. Doing so in place may take more."]}, {"charge": "0", "start": {"it_is": "a peroxide ion", "bonds": ["O–O at 1.478 Å"], "its_anions": [{"atom": "O", "its_metals_(and_how_many_O_each_has)": "In at 2.19 Å (6 O), In at 2.23 Å (5 O), In at 2.30 Å (6 O)", "Bader_charge_e": -0.73}, {"atom": "O", "its_metals_(and_how_many_O_each_has)": "Zn at 1.99 Å (4 O), In at 2.27 Å (6 O)", "Bader_charge_e": -0.68}]}, "other_charges'_lowest_forms,_with_electrons_at_the_conduction_edge": {"−1": {"away_Å": 7.7, "over_this_start,_with_that_move_but_no_barrier_eV": {"r²SCAN": -0.63, "HSE06": -0.31, "DD-PBE0": -0.58, "HISS": -0.63}}, "−2": {"away_Å": 7.8, "over_this_start,_with_that_move_but_no_barrier_eV": {"r²SCAN": -1.24, "HSE06": -1.55, "DD-PBE0": -2.14, "HISS": -2.53}}}, "search": "36 relaxations at neighbouring places, 17 NEBs and 20 saddles, some of which may be the same", "hops": [{"hop": "the O–O bond passes to another pair of O", "saddles_on_the_way": 1, "film's_change": {"furthest_move": "O by 1.98 Å", "move_over_0.5_Å": "2 O and 1 Zn", "bonds_broken": "2 In–O and 1 Zn–O", "bonds_made": "3 Zn–O"}, "saddle": {"its_unstable_mode_moves_most": "O", "bonds": ["O–O at 1.930 Å", "O–O at 2.086 Å"], "its_anions": [{"atom": "O", "its_metals_(and_how_many_O_each_has)": "In at 2.18 Å (5 O), In at 2.26 Å (6 O), Zn at 2.26 Å (5 O), In at 2.35 Å (6 O)", "Bader_charge_e": -1.01}, {"atom": "O", "its_metals_(and_how_many_O_each_has)": "Zn at 2.01 Å (5 O), Zn at 2.07 Å (4 O), In at 2.16 Å (5 O)", "Bader_charge_e": -1.07}, {"atom": "O", "its_metals_(and_how_many_O_each_has)": "In at 2.10 Å (6 O), Zn at 2.26 Å (5 O), Zn at 2.48 Å (5 O), In at 2.54 Å (6 O)", "Bader_charge_e": -0.72}], "moving_O's_metals": "In at 2.10 Å (6 O), Zn at 2.26 Å (5 O), Zn at 2.48 Å (5 O), In at 2.54 Å (6 O)", "atoms_within_3.5_Å_of_the_moving_O_xyz": "O 0.00 0.00 0.00; O 1.31 1.23 -0.72; O -0.50 -1.83 0.87; In 1.81 -0.26 1.03; Zn -0.03 -1.99 -1.08; Zn -0.69 1.68 -1.69; In -1.05 1.75 1.52; O 0.82 1.16 2.30; Zn -2.43 -1.29 0.33; O 0.30 -0.85 -2.66; O -2.59 0.22 1.47; O -1.46 2.74 -0.31; O -2.00 -1.92 -1.49; O 2.87 -1.73 -0.16; In 1.91 0.43 -2.74", "imaginary_wavenumber_cm⁻¹": 327}, "end": {"it_is": "a peroxide ion", "bonds": ["O–O at 1.501 Å"], "its_anions": [{"atom": "O", "Bader_charge_e": -0.74}, {"atom": "O", "its_metals_(and_how_many_O_each_has)": "In at 2.15 Å (5 O), Zn at 2.15 Å (5 O), Zn at 2.42 Å (5 O)", "Bader_charge_e": -0.71}]}, "end_over_the_start_eV": {"r²SCAN": 0.16, "HSE06": 0.15, "DD-PBE0": 0.15, "HISS": 0.2}, "barrier_eV": {"r²SCAN": 1.3, "HSE06": 1.74, "DD-PBE0": 1.75}, "barrier's_range_across_methods": {"eV": 0.83, "percent_of_their_mean": 48}, "zero-point_change_eV": -0.1, "rates": {"100 °C": {"prefactor_THz": 210.0, "log10_of_the_rate_per_second": {"r²SCAN": -3.3, "HSE06": -9.2, "DD-PBE0": -9.3, "HISS": -14.5}, "range_in_decades": 11.2}, "250 °C": {"prefactor_THz": 140.0, "log10_of_the_rate_per_second": {"r²SCAN": 1.6, "HSE06": -2.6, "DD-PBE0": -2.7, "HISS": -6.4}, "range_in_decades": 8.0}, "400 °C": {"prefactor_THz": 120.0, "log10_of_the_rate_per_second": {"r²SCAN": 4.3, "HSE06": 1.0, "DD-PBE0": 0.9, "HISS": -1.9}, "range_in_decades": 6.2}}, "notes": ["At the saddle, in HSE06, DD-PBE0 and HISS, it's at least partly spin-polarised, though the structure was found without spin.", "At the end, relaxing in HSE06 led to another structure, with a move of 0.7 Å, so that has no value."]}], "barriers_of_the_other_hops_that_were_found,_in_r²SCAN_at_the_lower_cutoff_eV": [1.44, 1.51, 1.57, 1.73, 2.41], "notes": ["r²SCAN's search found a way at about 0.99 eV on which its charge or spin doesn't stay in place, and which isn't counted.", "r²SCAN's search also met a minimum 0.22 eV under the start, with the defect 3.6 Å away and 3 of the atoms moved by over 0.5 Å.", "In r²SCAN, HSE06, DD-PBE0 and HISS, another charge's lowest form lies under the top of every hop that was found, so it may sooner change its charge in a film that has free electrons. Doing so in place may take more.", "At the start, relaxing in HSE06 led to another structure, with a move of 0.7 Å, so that has no value."]}], "note_on_the_runs": "A run of rough relaxations has up to four, with the time of all and the steps of the longest.", "run_times": ["rough r²SCAN relaxations of a search, in our DFT code, 21 runs (163 atoms): 298 to 2,555 s each on 4 vCPUs (AMD EPYC, Intel Xeon).", "rough r²SCAN bands, with their saddles and descents, in our DFT code, 63 runs (163 atoms): 171 to 5,180 s each on 4 vCPUs (AMD EPYC, AMD EPYC 9755, Intel Xeon).", "r²SCAN saddle search and single point, in our DFT code, 3 runs (163 atoms): 310 to 625 s each on 8 vCPUs (AMD EPYC 9755).", "single points in HSE06, DD-PBE0, HISS, with the search for lower states, in our DFT code, 6 runs (163 atoms): 35 to 191 s each on one H100.", "HSE06 saddle search and single point, in our DFT code, 3 runs (163 atoms): 28 to 33 s each on one H100.", "r²SCAN relaxation and single point, in our DFT code, 3 runs (163 atoms): 164 to 197 s each on 8 vCPUs (AMD EPYC, AMD EPYC 9755).", "HSE06 relaxation and single point, in our DFT code, 3 runs (163 atoms): 20 to 24 s each on one H100.", "the whole cell's rough r²SCAN force constants, by finite differences, in our DFT code, 7 runs (163 atoms): 171 to 259 s each on one H100.", "single points in r²SCAN, HSE06, DD-PBE0, HISS, with the search for lower states, in our DFT code, 3 runs (163 atoms): 38 to 47 s each on one H100."]}